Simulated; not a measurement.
{"reaction": "Hf(CH3)2Cp2 + Si(O)(OSiH3)3 → Hf(CH2)(CH3)Cp2 + Si(OH)(OSiH3)3", "site": "Si(O)(OSiH3)3 stands for a non-bridging oxygen, which is an Si–O radical. The surface is silica.", "what": "Abstraction. It breaks C–H, and makes O–H.", "abbreviations": {"Cp": "cyclopentadienyl, C5H5"}, "about": "In area-selective deposition, unwanted growth often starts at a few sites or flaws of the surface that should stay bare. This is one first reaction at such a site, of a precursor, a fragment of one, an inhibitor, a co-reactant or a by-product. The second reactant is a small molecule that stands for one site of a surface, and its other groups only cap the bonds that would go on into the solid. It's free in the gas, so it lacks the solid's stiffness, crowding and neighbouring sites, and a cap that bends round and binds can set a value or a trend. Each molecule is taken as a monomer, though some dimerise, as many of Al's do. The entropies and rates are those of two free molecules, so they don't give a chance of sticking to a surface. The reaction was listed by rule, so the same pair may react faster in another way, and its molecules may never have been made. A complex may be held by a cap, and needn't be the lowest. Formulas show which atoms were joined at the start, and no multiple bonds.", "method": {"program": "PySCF 2.15.1, in Gaussian basis sets with density fitting. Elements beyond Kr have scalar-relativistic core potentials, and lighter ones no relativity.", "search": "The learned potential OrbMol-v2 searched each molecule's shapes, conformers and spins. It sought the path from random guesses with the bonds half made, and by drawing the free molecules together, and followed each saddle down on both sides. Isomers of one complex are taken to interconvert freely.", "structures": "The lowest few forms of each molecule and the lowest path's saddles were relaxed in ωB97X-D3(BJ), in def2-TZVP with def2-SVP on C and H. So were that path's intermediates, and the reactants' complex and the deepest one where the potential binds them by over 34 kJ/mol, in one whole spin. That functional also gave the harmonic vibrations (by finite differences), the dipoles, the Mayer bond orders and the Hirshfeld charges, whose free atoms are spherical, spin-restricted Hartree–Fock ones.", "energies": "Single points on those structures in def2-TZVPD, with no counterpoise correction. ωB97M-V is the main method, and each molecule has the spin that is lowest in it. Open shells are unrestricted, and so is a singlet saddle, pair's complex or molecule with a partly filled d shell, where ωB97X-D3(BJ) finds that lower. Those states were tested for stability only in that functional, from which the others start. The d⁰ molecules of Cr, Ru and Os were tested too, unless a doubt says otherwise, but are taken as open shells only where all four functionals prefer that by 8 kJ/mol or more, since exact exchange favours it. Other singlet molecules are restricted and untested. r²SCAN has no exact exchange, and usually puts barriers too low. Spin–orbit coupling is left out, but for the levels of free O, OH and halogen atoms, which are from separate first-order PBE0 runs in our DFT code.", "thermal_terms": "Ideal gases at 1 bar, of rigid rotors with unscaled harmonic vibrations, each in one conformer. The entropy of modes under about 100 cm⁻¹ is damped by Grimme's formula. All the methods share these terms.", "rates": "Transition-state theory from the free reactants over each saddle, with Eckart's tunnelling. That is in series with their meeting, as hard spheres 5 Å across, and with the products' parting, by detailed balance with such a meeting (or for a single product, with its falling apart at kT/h). They're forward rates, in the limit of high pressure, with any complex in a steady state. An error of 10 kJ/mol changes one eightfold at 300 °C. The shared entropies' error can be tenfold too, and isn't in the spread."}, "known_errors": ["Against measurements on small molecules, ωB97M-V missed three of our five marks. Its reaction enthalpies are off by 7 kJ/mol on average (8%) in 27 cases with no transition metal, which passed, and by 20 (24%) in 14 with one, which missed. Its 16 rates of abstraction are off threefold on average, which passed. Its 12 other rates are off twentyfold, and their changes between like cases by 106%, which missed. The worst are its only two of transition metals: Ti(NMe2)4 with NH3 is ten million times too slow, for no known reason, and Fe(CO)4 with H2, which changes spin, 20,000 times too fast. Its 20 activation energies are off by 7 kJ/mol (42%), which missed. In that order CCSD(T), which lacks that Ti case, is off by 6%, 16%, elevenfold, eightfold and 21%. Four more cases have no calculated rate. Nearly all the rates are of silanes and germanes, and none is of Mo, W, Ru, Rh or Ir, nor of an exchange between centres, a silylation, an addition to an oxo or a transfer of O.", "In 47 random cases with a rate, most of them small, a separate search from other random starts gave one over ten times higher in 1 (2%), by 300,000 times, and over ten times lower in 2.", "DFT refines only the potential's lowest saddle for a stage, unless that fails. ", "No site's model was checked against a measurement on a surface. So a small difference between two sites may be chance."], "molecules": {"Hf(CH3)2Cp2": {"spin": "singlet", "reacting_bonds": ["C–H 1.10 Å, order 0.93"], "charges_e": ["Hf +0.53", "C -0.32"], "dipole_D": 1.9, "symmetry_number": 2}, "Si(O)(OSiH3)3": {"spin": "doublet", "dipole_D": 1.33, "symmetry_number": 1}, "Hf(CH2)(CH3)Cp2": {"spin": "doublet", "charges_e": ["Hf +0.51"], "dipole_D": 1.75, "symmetry_number": 1}, "Si(OH)(OSiH3)3": {"spin": "singlet", "reacting_bonds": ["O–H 0.96 Å, order 0.93"], "charges_e": ["O -0.31"], "dipole_D": 0.85, "symmetry_number": 1}}, "reaction_enthalpy_at_298_K_kJ_mol": {"ωB97M-V": -101.7, "PW6B95-D3(BJ)": -97.9, "PBE0-D3(BJ)": -100.9, "r²SCAN-D4": -101.4, "range": "3.8 kJ/mol, 4% of their mean size", "signs": "agree"}, "of_which_zero_point_kJ_mol": -1.9, "reaction_entropy_at_298_K_J_mol_K": -0.3, "ωB97M-V_reaction_free_energy_at_1_bar_kJ_mol": {"100 °C": -101.9, "200 °C": -102.6, "300 °C": -103.4, "400 °C": -104.4}, "paths": [{"whole_spin": "doublet", "tries": 88, "path": "The lowest found. A lower one may exist.", "stages": [{"no_saddle_in_DFT": "On the potential the free reactants can fall together into the products' complex with no barrier. ωB97X-D3(BJ) single points at 19 places on that approach, from +10 to -130 kJ/mol over those molecules in their lowest spins, rise by 6 kJ/mol, so there may be a barrier of up to about that, but a search from their top found no saddle of this reaction."}], "lowest_complexes_found": [{"what": "the products' complex", "enthalpy_over_the_free_reactants_at_298_K_kJ_mol": {"ωB97M-V": -140.1, "PW6B95-D3(BJ)": -138.7, "PBE0-D3(BJ)": -142.0, "r²SCAN-D4": -138.8, "range": "3.3 kJ/mol, 2% of their mean size", "signs": "agree"}, "entropy_at_298_K_J_mol_K": -208.1, "parting": ["C–H 2.02 Å, order 0.19"], "forming": ["O–H 0.98 Å, order 0.84"], "charge_on_the_first_reactants_atoms_e": 0.22, "spin_on_them": 0.95}, {"what": "the reactants' complex", "enthalpy_over_the_free_reactants_at_298_K_kJ_mol": {"ωB97M-V": -36.1, "PW6B95-D3(BJ)": -51.9, "PBE0-D3(BJ)": -49.4, "r²SCAN-D4": -57.1, "range": "21.0 kJ/mol, 43% of their mean size", "signs": "agree"}, "entropy_at_298_K_J_mol_K": -220.9, "parting": ["C–H 1.10 Å, order 0.81"], "forming": ["O–H 2.22 Å, order 0.00"], "other_bonds_between_the_two": ["C–O 2.23 Å, order 0.34"], "charge_on_the_first_reactants_atoms_e": 0.43, "spin_on_them": 0.54}]}], "rates": {"no_saddle": "The methods enter only by the reaction's free energy, so their agreement says nothing of the rate's error.", "°C": [100, 200, 300, 400], "log10_rate_constant_cm3_per_molecule_and_s": {"hard spheres": [-9.7, -9.6, -9.6, -9.6]}, "ωB97M-V_log10_chance_per_collision": [0.0, 0.0, 0.0, 0.0], "ωB97M-V_limited_at_300_°C_by": "the reactants' meeting, so this is only a ceiling, and the need to line up can make the real rate far lower"}, "doubts": ["Some of these results are doubtful; see the notes after them."], "notes_on_the_results": {"doubts": ["A stage of the doublet path has no saddle in DFT, and its rate takes that stage to be no bottleneck."]}, "run_times": ["search over shapes, conformers and spins, with the learned potential OrbMol-v2, 2 runs (28 to 29 atoms): 193 to 267 s each on 16 vCPUs (AMD EPYC).", "ωB97X-D3(BJ) relaxations and vibrations, and single points in four functionals, in PySCF, 2 runs (28 to 29 atoms): 4,411 to 5,729 s each on 8 vCPUs (AMD EPYC).", "search over shapes, conformers and spins, with the learned potential OrbMol-v2, 2 runs (17 to 18 atoms): 46 to 70 s each on 4 vCPUs (AMD EPYC, Intel Xeon).", "ωB97X-D3(BJ) relaxations and vibrations, and single points in four functionals, in PySCF, 2 runs (17 to 18 atoms): 841 to 2,027 s each on 16 vCPUs (AMD EPYC, Intel Xeon).", "search for a reaction's path, with the learned potential OrbMol-v2 (46 atoms): 3,912 s on 16 vCPUs (AMD EPYC).", "ωB97X-D3(BJ) single points along a path, and a saddle search from its top, in PySCF (46 atoms): 28,628 s on 32 vCPUs (AMD EPYC).", "ωB97X-D3(BJ) relaxation of a complex, its vibrations, and single points in four functionals, in PySCF, 2 runs (46 atoms): 38,203 to 38,358 s each on 32 vCPUs (AMD EPYC)."]}